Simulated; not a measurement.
{"series": "Adsorption of benzotriazole on bare oxides", "what_changes": "the oxide", "about": "These values are gathered from the members' own records, and the series may have further members that aren't given here. A pair of members is compared in the methods that have both. The methods disagree on it if two put it in opposite orders, each by more than any stated margin, and it's otherwise too close to tell if one is within that margin. Signs are counted likewise. A percentage is null where the mean size is within the margin. Agreement between methods doesn't show that they're right.", "quantities": [{"quantity": "adsorption energy, in eV", "methods_and_checks": ["Plane-wave PAW DFT, with one adsorbate in a periodic slab's cell. A learned potential proposed the poses, r²SCAN+rVV10 relaxed the best, and the other functionals took its lowest structure, which they relaxed again on metals and left as it was elsewhere, so another form may be lower in them. Each value is for the lowest structure found in which the adsorbate stays whole, counted from the clean slab and the free adsorbate, and is negative for binding. A member that reacted in every start, or in effect in its lowest structure, is missing. Reactions weren't searched for and no barrier was calculated, so a member with no remark on a lower product may be only metastable too. Members can also differ in their cell, as each one's coverage shows, and unlike surfaces in their slab's thickness and in how fully they're ended."], "members": [{"member": "bare α-Al₂O₃(0001)", "note": "0.7 per nm²; N bonded to the surface's Al at 1.97 Å, hydrogen-bonded", "r²SCAN+rVV10": -2.06, "rev-vdW-DF2": -1.9, "RPBE-D3": -1.88, "HSE06-D3": -2.15, "ωB97M-V": -1.96}, {"member": "bare anatase TiO₂(101)", "note": "0.9 per nm²; N bonded to the surface's Ti at 2.28 Å, hydrogen-bonded", "r²SCAN+rVV10": -1.4, "rev-vdW-DF2": -1.24, "RPBE-D3": -1.18, "HSE06-D3": -1.45, "ωB97M-V": -1.38}, {"member": "bare Cu₂O(111)", "note": "0.8 per nm²; N bonded to the surface's Cu at 1.85 Å, hydrogen-bonded; counted from another form of the clean slab, 0.12 eV below its first in r²SCAN+rVV10", "r²SCAN+rVV10": -1.91, "rev-vdW-DF2": -1.75, "RPBE-D3": -1.8, "HSE06-D3": -2.02, "ωB97M-V": -2.01}, {"member": "bare monoclinic ZrO₂(-111)", "note": "0.8 per nm²; N bonded to the surface's Zr at 2.48 Å", "r²SCAN+rVV10": -1.71, "rev-vdW-DF2": -1.5, "RPBE-D3": -1.28, "HSE06-D3": -1.73, "ωB97M-V": -1.79}, {"member": "bare α-MoO₃(010)", "note": "0.8 per nm²; no bond to the surface; its own record has a doubt", "r²SCAN+rVV10": -0.46, "rev-vdW-DF2": -0.38, "RPBE-D3": -0.43, "HSE06-D3": -0.49}, {"member": "bare monoclinic HfO₂(-111)", "note": "0.8 per nm²; N bonded to the surface's Hf at 2.45 Å; the search also met a lower product of a reaction, at -2.60 eV in r²SCAN+rVV10", "r²SCAN+rVV10": -1.82, "rev-vdW-DF2": -1.56, "RPBE-D3": -1.34, "HSE06-D3": -1.78, "ωB97M-V": -1.87}, {"member": "bare monoclinic WO₃(001)", "note": "0.9 per nm²; N bonded to the surface's W at 2.36 Å, hydrogen-bonded", "r²SCAN+rVV10": -1.52, "rev-vdW-DF2": -1.33, "RPBE-D3": -1.06, "HSE06-D3": -1.36, "ωB97M-V": -1.47}], "agreement": {"margin": 0.05, "all methods": {"on_each_member's_sign": {"agree": 7, "disagree": 0}, "on_each_pair's_order": {"agree": 18, "disagree": 1, "too_close_to_tell": 2}}, "rev-vdW-DF2 against r²SCAN+rVV10": {"on_each_member's_sign": {"agree": 7, "disagree": 0}, "on_each_pair's_order": {"agree": 21, "disagree": 0}, "mean_difference": 0.174, "mean_absolute_difference_as_percent_of_the_mean_size": 11.2, "mean_absolute_difference_in_changes_between_members_as_percent_of_their_mean_size": 10.9}, "RPBE-D3 against r²SCAN+rVV10": {"on_each_member's_sign": {"agree": 7, "disagree": 0}, "on_each_pair's_order": {"agree": 20, "disagree": 1}, "mean_difference": 0.273, "mean_absolute_difference_as_percent_of_the_mean_size": 17.6, "mean_absolute_difference_in_changes_between_members_as_percent_of_their_mean_size": 37.6}, "HSE06-D3 against r²SCAN+rVV10": {"on_each_member's_sign": {"agree": 7, "disagree": 0}, "on_each_pair's_order": {"agree": 19, "disagree": 1, "too_close_to_tell": 1}, "mean_difference": -0.0143, "mean_absolute_difference_as_percent_of_the_mean_size": 4.6, "mean_absolute_difference_in_changes_between_members_as_percent_of_their_mean_size": 18.0}, "ωB97M-V against r²SCAN+rVV10": {"on_each_member's_sign": {"agree": 6, "disagree": 0}, "on_each_pair's_order": {"agree": 14, "disagree": 0, "too_close_to_tell": 1}, "mean_difference": -0.01, "mean_absolute_difference_as_percent_of_the_mean_size": 3.8, "mean_absolute_difference_in_changes_between_members_as_percent_of_their_mean_size": 31.9}}}]}